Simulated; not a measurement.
{"material": "R-3m Sr₃V₂O₈(0001) on C2/c Ta₂O₅(100)", "family": "junctions of semiconductors and insulators", "design": {"substrate": "Ta2O5", "film": "Sr3V2O8", "fit": 1}, "method": "One abrupt interface between two stoichiometric slabs in vacuum, at 0 K, with the film strained to the substrate. Indices are on the axes of each space group's standard setting. Each crystal was relaxed beforehand in r²SCAN+rVV10 in VASP. The learned potential PET-MAD ranked its faces and endings, and with D3 chose the arrangement, and but for magnetic metals and some other magnets set the film's thinning and inner displacements and each slab's far face, which DFT holds as they are. r²SCAN+rVV10 in our DFT code (PAW, 480 eV, dipole correction) relaxed up to 6 Å on each side of the interface, and the same atoms of each slab alone, for up to three pairs of endings. The values are those of the pair with the highest work of separation less the cost of its two cuts, which is the potential's less what the bare slabs gain in DFT. Band edges are those of the unstrained bulk crystals in HSE06, plus any spin–orbit shift from r²SCAN in VASP, lined up by the atoms' potentials in each slab's middle, and followed to the interface along any field there.", "check_against_measurements": {"summary": "The valence offsets were compared with published measurements on 103 pairs, whatever face was measured, and the conduction offsets on 40, many of them derived from measured gaps. They were 0.91 and 0.93 eV off (root mean square). Half of the valence offsets were within 0.38 eV, but 19 missed by over 1 eV, and the worst by 3.9 eV. Sorted afterwards, those with a face that is said to be made neutral by a partly filled plane, or with a warning of a field, did no better than predicting no change, and those with a gap of over 6 eV were about 1.2 eV off. The work and the dipole are unchecked. About a fifth of the library was added after this comparison: most of its magnets, ordered alloys and semimetals, every crystal of over 24 atoms, and those with Pr, Nd or a noble gas.", "properties": {"valence offset": {"bar": "missed, with a mean error in a change of 0.92 eV, against a bar of 0.35 and 1.76 for predicting no change", "least_change_taken_as_resolved": "0.95 eV"}, "conduction offset": {"bar": "missed, with a mean error in a change of 0.70 eV, against a bar of 0.35 and 1.42 for predicting no change", "least_change_taken_as_resolved": "0.95 eV"}}}, "known_limit": "Our DFT code often warns that a k-mesh, which is shifted off Γ, lacks the crystal's symmetry. For 107 bulk crystals with that warning, the HSE06 gaps were within 0.1 eV of VASP's. Its effect on the slabs is untested.", "warnings": ["This is the B form of Ta₂O₅, which is made under pressure, and not the form of usual films.", "Nothing tests how far the two crystals would react in time, or whether this interface could be grown. Other faces, endings or oxygen contents can give very different values."], "caution": "Some of these results are doubtful; see the notes after them.", "substrate": {"formula": "Ta2O5", "space_group": "C2/c", "lattice_lengths_A": [12.798, 4.838, 5.511], "face": "(100)", "cells_in_the_ending": 1, "outer_planes_before_relaxing": "O₂, Ta₂ at 0.8 Å, O₂ at 1.2 Å, O₂ at 2.5 Å", "on_the_relaxed_bare_face": "each element's outermost atom lies at a depth of 0.0 Å for O and 0.8 Å for Ta", "hse06_gap_eV": 4.69, "r2scan_rvv10_gap_without_spin_orbit_coupling_eV": 3.68, "spin_orbit_coupling_included": true, "bare_ionisation_energy_eV": 8.86, "bare_electron_affinity_eV": 4.18}, "film": {"formula": "Sr3V2O8", "space_group": "R-3m", "lattice_lengths_A": [5.579, 5.579, 20.135], "face": "(0001)", "cells_in_the_ending": 1, "outer_planes_before_relaxing": "Sr, O₃ at 0.6 Å, V at 1.2 Å, SrO at 2.5 Å", "on_the_relaxed_bare_face": "each element's outermost atom lies at a depth of 0.0 Å for Sr, 0.3 Å for O and 1.0 Å for V", "note": "The lattice lengths are the unstrained crystal's, and the bare levels the strained film's.", "hse06_gap_eV": 5.23, "r2scan_rvv10_gap_without_spin_orbit_coupling_eV": 4.06, "spin_orbit_coupling_included": true, "bare_ionisation_energy_eV": 5.32, "bare_electron_affinity_eV": 0.08}, "fit": "2 cells of Sr₃V₂O₈(0001) on 2 of Ta₂O₅(100), with [1-210] along [001], in 53.3 Å² and 162 atoms; the film is strained by +0.1% and −1.2% in the plane and +0.6% along its normal", "values": {"valence_offset_eV": 0.5, "conduction_offset_eV": 1.04, "work_of_separation_J_per_m2": 1.04, "shortest_distance_across_A": 1.97, "interface_dipole_eV": -3.05, "alignment": "staggered (type II), with the lower conduction edge in Ta₂O₅ and the higher valence edge in Sr₃V₂O₈"}, "standard_errors": {}, "definitions": {"valence_offset_eV": "The film's valence edge less the substrate's.", "conduction_offset_eV": "The film's conduction edge less the substrate's.", "work_of_separation_J_per_m2": "The energy to part the interface into two relaxed slabs, with the film still strained.", "shortest_distance_across_A": "The shortest distance between an atom of the substrate and one of the film.", "interface_dipole_eV": "How far joining raises the film's levels against the substrate's, from where a common vacuum level puts them."}, "search": ["the learned potential PET-MAD, with D3's dispersion, relaxed 32 placings, and has a work of separation of 1.03 J/m² for this one", "Ta₂O₅ ends, before relaxing and in one cell of its face, in O₂, Ta₂ at 0.8 Å, O₂ at 1.2 Å, O₂ at 2.5 Å", "Sr₃V₂O₈ ends, before relaxing and in one cell of its face, in Sr, O₃ at 0.6 Å, V at 1.2 Å, SrO at 2.5 Å"], "other_endings": [], "bonding": "shortest distance across 1.97 Å (O–Ta, the film's atom first); contacts within 1.17 times their covalent radii and 0.7 Å of both atoms' shortest: O–Ta 1.9 per nm² at 1.97 Å, Sr–O 9.4 per nm² at 2.53–3.04 Å", "structure": {"cell_A": [[0.0, 5.511, 0.0], [-9.676, 0.0, 0.0], [0.0, 0.0, 51.84]], "symbols": "O O Ta Ta O O O O O O Ta Ta O O O O Ta Ta O O O O O O Ta Ta O O O O Ta Ta O O O O O O Ta Ta O O O O Ta Ta O O O O O O Ta Ta O O O O Ta Ta O O O O O O Ta Ta O O O O Ta Ta O O O O O O Ta Ta O O Sr O O O V O Sr O V O O O Sr Sr O O O V O Sr O V O O O Sr Sr O O O V O Sr O V O O O Sr Sr O O O V O Sr O V O O O Sr Sr O O O V O Sr O V O O O Sr Sr O O O V O Sr O V O O O Sr", "substrate_atoms": 84, "positions_from_the_learned_potential_A": [[-4.7, 5.14, 6.82], [-0.15, 2.39, 6.82], [-3.76, 3.65, 7.63], [-1.08, 0.89, 7.63], [-2.57, 2.12, 7.63], [-2.28, 4.88, 7.63], [-0.5, 0.99, 9.42], [-4.35, 3.74, 9.42], [-2.14, 2.86, 10.76], [-2.7, 0.11, 10.76], [-1.19, 1.34, 11.15], [-3.64, 4.09, 11.15], [-0.35, 5.05, 11.97], [-4.49, 2.29, 11.97], [-2.07, 1.22, 13.07], [-2.77, 3.98, 13.07], [-1.23, 4.94, 13.89], [-3.61, 2.19, 13.89], [-0.27, 3.41, 14.28], [-4.56, 0.66, 14.28], [-2.88, 2.55, 15.62], [-1.96, 5.3, 15.62], [-4.56, 4.44, 16.97], [-0.27, 1.68, 16.97], [-3.61, 2.91, 17.35], [-1.23, 0.15, 17.35], [-2.77, 1.12, 18.17], [-2.07, 3.88, 18.17], [-4.48, 2.8, 19.3], [-0.34, 0.06, 19.27], [-3.67, 1.02, 20.21], [-1.23, 3.75, 20.02], [-2.69, 4.97, 20.51], [-2.1, 2.21, 20.48], [-0.35, 4.1, 21.71], [-4.27, 1.39, 21.9], [-2.15, 0.38, 23.24], [-2.66, 3.21, 23.37], [-1.11, 4.29, 23.38], [-3.53, 1.54, 23.84], [-0.28, 2.73, 24.36], [-4.64, 5.47, 24.33], [-9.54, 5.14, 6.82], [-4.99, 2.39, 6.82], [-8.6, 3.65, 7.63], [-5.92, 0.89, 7.63], [-7.41, 2.12, 7.63], [-7.12, 4.88, 7.63], [-5.33, 0.99, 9.42], [-9.18, 3.74, 9.42], [-6.98, 2.86, 10.76], [-7.54, 0.11, 10.76], [-6.03, 1.34, 11.15], [-8.48, 4.09, 11.15], [-5.19, 5.05, 11.97], [-9.33, 2.29, 11.97], [-6.91, 1.22, 13.07], [-7.6, 3.98, 13.07], [-6.07, 4.94, 13.89], [-8.44, 2.19, 13.89], [-5.11, 3.41, 14.28], [-9.4, 0.66, 14.28], [-7.72, 2.55, 15.62], [-6.8, 5.3, 15.62], [-9.4, 4.44, 16.97], [-5.11, 1.68, 16.97], [-8.44, 2.91, 17.35], [-6.07, 0.15, 17.35], [-7.6, 1.12, 18.17], [-6.91, 3.88, 18.17], [-9.32, 2.79, 19.26], [-5.19, 0.05, 19.3], [-8.48, 1.0, 20.07], [-6.03, 3.76, 20.06], [-7.55, 4.99, 20.46], [-6.98, 2.24, 20.48], [-5.41, 4.18, 21.83], [-9.1, 1.29, 21.89], [-7.14, 0.28, 23.99], [-7.5, 3.04, 23.59], [-5.94, 4.23, 23.61], [-8.62, 1.48, 23.67], [-5.08, 2.74, 24.4], [-9.64, 5.43, 24.45], [-8.49, 1.22, 45.02], [-6.35, 5.46, 44.62], [-5.87, 2.77, 44.73], [-3.63, 0.91, 44.42], [-6.84, 3.96, 44.0], [-3.46, 3.81, 42.73], [-5.39, 1.29, 42.59], [-6.57, 3.85, 42.31], [-3.61, 3.94, 41.05], [-4.43, 2.57, 40.46], [-4.41, 5.36, 40.55], [-6.86, 1.19, 40.42], [-6.83, 3.94, 39.9], [-5.22, 1.2, 38.47], [-7.63, 2.57, 37.87], [-7.66, 5.32, 37.88], [-5.21, 3.92, 37.86], [-3.61, 3.95, 37.27], [-5.23, 1.18, 36.05], [-6.83, 3.95, 35.81], [-3.59, 3.95, 35.57], [-5.22, 1.18, 34.35], [-6.04, 5.32, 33.75], [-6.0, 2.57, 33.74], [-8.45, 3.96, 33.75], [-3.61, 3.94, 33.15], [-6.83, 3.95, 31.72], [-4.43, 2.58, 31.08], [-4.31, 5.34, 31.01], [-6.8, 1.08, 31.25], [-5.24, 1.18, 30.52], [-7.04, 3.73, 29.41], [-8.32, 1.41, 29.07], [-5.55, 1.23, 28.87], [-6.72, 3.97, 27.76], [-7.47, 2.66, 26.94], [-7.57, 5.34, 27.22], [-5.1, 4.09, 27.31], [-5.56, 1.17, 26.41], [-3.65, 3.98, 45.02], [-1.51, 2.71, 44.62], [-1.03, 0.01, 44.73], [-8.47, 3.66, 44.42], [-2.0, 1.2, 44.0], [-8.29, 1.06, 42.73], [-0.55, 4.04, 42.59], [-1.74, 1.1, 42.31], [-8.45, 1.18, 41.05], [-9.27, 5.33, 40.46], [-9.25, 2.6, 40.55], [-2.02, 3.94, 40.42], [-2.0, 1.18, 39.9], [-0.38, 3.95, 38.47], [-2.79, 5.33, 37.87], [-2.82, 2.57, 37.88], [-0.38, 1.16, 37.86], [-8.45, 1.2, 37.27], [-0.39, 3.93, 36.05], [-2.0, 1.19, 35.81], [-8.43, 1.2, 35.57], [-0.38, 3.94, 34.35], [-1.2, 2.56, 33.75], [-1.17, 5.32, 33.74], [-3.61, 1.21, 33.75], [-8.45, 1.18, 33.15], [-2.0, 1.2, 31.72], [-9.41, 5.51, 31.0], [-9.14, 2.69, 31.27], [-1.96, 3.88, 31.19], [-0.36, 3.96, 30.59], [-2.67, 1.36, 28.67], [-3.36, 3.87, 29.03], [-0.43, 3.71, 28.94], [-2.05, 0.94, 27.14], [-2.18, 4.78, 26.98], [-3.0, 1.62, 25.74], [-0.43, 1.34, 27.12], [-9.59, 3.96, 26.53]], "relaxed_positions_A": [[-4.7, 5.14, 6.82], [-0.15, 2.39, 6.82], [-3.76, 3.65, 7.63], [-1.08, 0.89, 7.63], [-2.57, 2.12, 7.63], [-2.28, 4.88, 7.63], [-0.5, 0.99, 9.42], [-4.35, 3.74, 9.42], [-2.14, 2.86, 10.76], [-2.7, 0.11, 10.76], [-1.19, 1.34, 11.15], [-3.64, 4.09, 11.15], [-0.35, 5.05, 11.97], [-4.49, 2.29, 11.97], [-2.07, 1.22, 13.07], [-2.77, 3.98, 13.07], [-1.23, 4.94, 13.89], [-3.61, 2.19, 13.89], [-0.27, 3.41, 14.28], [-4.56, 0.66, 14.28], [-2.88, 2.55, 15.62], [-1.96, 5.3, 15.62], [-4.56, 4.44, 16.97], [-0.27, 1.68, 16.97], [-3.61, 2.91, 17.35], [-1.23, 0.15, 17.35], [-2.77, 1.12, 18.17], [-2.07, 3.88, 18.17], [-4.48, 2.81, 19.3], [-0.34, 0.06, 19.27], [-3.68, 1.03, 20.2], [-1.23, 3.76, 20.03], [-2.69, 4.98, 20.51], [-2.11, 2.22, 20.48], [-0.34, 4.1, 21.71], [-4.28, 1.39, 21.9], [-2.16, 0.37, 23.24], [-2.66, 3.2, 23.34], [-1.12, 4.28, 23.38], [-3.53, 1.54, 23.84], [-0.29, 2.72, 24.36], [-4.64, 5.47, 24.33], [-9.54, 5.14, 6.82], [-4.99, 2.39, 6.82], [-8.6, 3.65, 7.63], [-5.92, 0.89, 7.63], [-7.41, 2.12, 7.63], [-7.12, 4.88, 7.63], [-5.33, 0.99, 9.42], [-9.18, 3.74, 9.42], [-6.98, 2.86, 10.76], [-7.54, 0.11, 10.76], [-6.03, 1.34, 11.15], [-8.48, 4.09, 11.15], [-5.19, 5.05, 11.97], [-9.33, 2.29, 11.97], [-6.91, 1.22, 13.07], [-7.6, 3.98, 13.07], [-6.07, 4.94, 13.89], [-8.44, 2.19, 13.89], [-5.11, 3.41, 14.28], [-9.4, 0.66, 14.28], [-7.72, 2.55, 15.62], [-6.8, 5.3, 15.62], [-9.4, 4.44, 16.97], [-5.11, 1.68, 16.97], [-8.44, 2.91, 17.35], [-6.07, 0.15, 17.35], [-7.6, 1.12, 18.17], [-6.91, 3.88, 18.17], [-9.32, 2.8, 19.26], [-5.19, 0.05, 19.29], [-8.49, 1.02, 20.08], [-6.03, 3.77, 20.07], [-7.54, 5.01, 20.45], [-6.98, 2.25, 20.48], [-5.4, 4.18, 21.83], [-9.11, 1.3, 21.89], [-7.14, 0.28, 23.97], [-7.5, 3.04, 23.6], [-5.94, 4.23, 23.62], [-8.63, 1.48, 23.69], [-5.08, 2.73, 24.39], [-9.64, 5.42, 24.44], [-8.48, 1.22, 45.01], [-6.34, 5.46, 44.61], [-5.86, 2.76, 44.72], [-3.62, 0.9, 44.41], [-6.83, 3.95, 43.99], [-3.45, 3.8, 42.72], [-5.38, 1.28, 42.58], [-6.57, 3.84, 42.3], [-3.6, 3.93, 41.04], [-4.42, 2.56, 40.45], [-4.4, 5.35, 40.54], [-6.85, 1.18, 40.41], [-6.82, 3.93, 39.89], [-5.21, 1.19, 38.46], [-7.62, 2.57, 37.86], [-7.65, 5.32, 37.87], [-5.21, 3.91, 37.85], [-3.6, 3.94, 37.26], [-5.22, 1.17, 36.04], [-6.83, 3.94, 35.8], [-3.58, 3.95, 35.56], [-5.21, 1.17, 34.34], [-6.03, 5.31, 33.74], [-6.0, 2.56, 33.73], [-8.44, 3.95, 33.74], [-3.6, 3.93, 33.14], [-6.83, 3.95, 31.71], [-4.46, 2.59, 31.07], [-4.29, 5.35, 31.0], [-6.8, 1.05, 31.23], [-5.24, 1.18, 30.51], [-7.02, 3.76, 29.39], [-8.3, 1.39, 29.07], [-5.55, 1.22, 28.85], [-6.73, 3.97, 27.73], [-7.48, 2.65, 26.93], [-7.57, 5.34, 27.18], [-5.11, 4.07, 27.27], [-5.56, 1.18, 26.4], [-3.64, 3.97, 45.01], [-1.51, 2.7, 44.61], [-1.02, 0.0, 44.72], [-8.46, 3.65, 44.41], [-1.99, 1.19, 43.99], [-8.29, 1.05, 42.72], [-0.54, 4.03, 42.58], [-1.73, 1.09, 42.3], [-8.44, 1.18, 41.04], [-9.26, 5.32, 40.45], [-9.24, 2.6, 40.54], [-2.01, 3.94, 40.41], [-1.99, 1.17, 39.89], [-0.37, 3.95, 38.46], [-2.78, 5.32, 37.86], [-2.81, 2.56, 37.87], [-0.37, 1.15, 37.85], [-8.44, 1.19, 37.26], [-0.39, 3.93, 36.04], [-1.99, 1.18, 35.8], [-8.42, 1.19, 35.56], [-0.37, 3.93, 34.34], [-1.19, 2.55, 33.74], [-1.16, 5.32, 33.73], [-3.61, 1.2, 33.74], [-8.44, 1.17, 33.14], [-1.99, 1.19, 31.71], [-9.44, 5.51, 30.99], [-9.11, 2.69, 31.25], [-1.96, 3.83, 31.16], [-0.35, 3.95, 30.58], [-2.68, 1.36, 28.66], [-3.39, 3.86, 29.03], [-0.4, 3.7, 28.92], [-2.05, 0.93, 27.13], [-2.2, 4.77, 26.97], [-2.99, 1.62, 25.73], [-0.43, 1.31, 27.11], [-9.59, 3.96, 26.53]], "largest_force_eV_per_A": 0.023}, "notes_on_the_results": {"warnings": ["The joined cell has rearranged, moving an atom of O in Sr₃V₂O₈ by 1.6 Å, and another search could end elsewhere."]}, "run_times": ["structure search with the learned potential PET-MAD and D3 (162 atoms): 293 s on 16 vCPUs (Intel Xeon).", "r²SCAN+rVV10 potentials and edges of a bulk crystal in our DFT code, 2 runs (13 to 14 atoms): 9 to 11 s each on 16 vCPUs (AMD EPYC, Intel Xeon).", "HSE06 band edges of a bulk crystal in our DFT code, 2 runs (13 to 14 atoms): 10 to 22 s each on 16 vCPUs (AMD EPYC).", "r²SCAN+rVV10 relaxation of a slab in our DFT code, 3 runs (78 to 162 atoms): 81 to 561 s each on 16 vCPUs (AMD EPYC, Intel Xeon).", "r²SCAN+rVV10 single point of a slab in our DFT code, 3 runs (78 to 162 atoms): 26 to 179 s each on 16 vCPUs (AMD EPYC, Intel Xeon)."]}